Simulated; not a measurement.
{"material": "amorphous Si₁₁Ge₁₀Te₇₉", "family": "chalcogenide glasses", "design": {"Ge": 10, "As": 0, "Sb": 0, "Si": 11, "Ga": 0, "chalcogens": {"Te": 100}}, "nominal_atomic_percent": {"Si": 11, "Ge": 10, "Te": 79.0}, "method": "One small cell of this glass, which a learned potential quenched from the melt. r²SCAN-D3 in the DFT code relaxed the atoms without spin, in a cell whose volume the potential had set, and HSE06 was run on the result. A gap lies between a cell's highest filled and lowest empty levels at Γ. The gap without tail states leaves about four orbitals per hundred atoms out of each band. The formation energy is from the elements' crystals, with no correction. The quench is many orders of magnitude faster than any real melt's, and the glass has no hydrogen or pores, so a deposited film may be denser or lighter. This composition may crystallise or unmix when it is really melted. In tests r²SCAN-D3 lowered the potential's resting cells by 20 to 75 meV/atom, so the potential's structures are approximate.", "check_against_measurements": "None of these values has been checked against measurements.", "atoms_in_the_cell": {"Ge": 8, "Si": 9, "Te": 64}, "shows_crystalline_order": false, "formation_energy_ev_per_atom": 0.068, "r2scan_gap_ev": 0.675, "r2scan_gap_without_tail_states_ev": 0.985, "hse06_gap_ev": 1.015, "hse06_gap_without_tail_states_ev": 1.359, "relaxation": {"converged": true, "steps": 30, "energy_change_ev": -3.569, "largest_force_left_ev_per_angstrom": 0.054}, "structure_from_the_learned_potential": {"cubic_cell_side_angstrom": 14.323, "positions_angstrom": {"Ge": [[3.322, 7.404, 10.617], [9.255, 10.879, 8.578], [12.218, 3.075, 13.603], [13.328, 5.113, 4.767], [2.791, 13.269, 6.01], [10.884, 0.939, 2.558], [5.392, 10.116, 7.792], [11.984, 9.147, 10.574]], "Si": [[10.32, 10.307, 5.011], [5.614, 1.861, 1.039], [13.39, 0.032, 12.9], [2.223, 11.177, 9.239], [5.418, 4.103, 1.838], [10.87, 6.774, 12.541], [10.802, 2.112, 5.864], [5.89, 11.3, 9.894], [7.573, 13.191, 0.375]], "Te": [[0.961, 4.941, 6.499], [2.577, 1.768, 2.973], [13.209, 7.392, 3.395], [12.138, 8.846, 13.201], [0.361, 2.329, 7.242], [5.229, 6.222, 6.741], [7.344, 12.513, 2.774], [7.889, 2.253, 8.363], [3.868, 1.755, 13.476], [2.515, 4.95, 10.161], [5.262, 9.086, 1.168], [5.013, 3.977, 9.507], [10.626, 8.35, 6.624], [14.04, 3.546, 2.781], [1.964, 8.25, 12.682], [8.393, 4.003, 11.977], [5.121, 0.247, 2.899], [8.979, 5.903, 13.964], [7.493, 5.074, 2.909], [5.789, 9.988, 12.075], [0.181, 13.908, 10.668], [11.06, 0.95, 12.578], [6.898, 4.297, 5.53], [9.467, 11.987, 13.588], [0.915, 10.975, 11.38], [11.243, 12.105, 1.611], [5.151, 5.497, 14.035], [0.256, 1.997, 13.928], [13.604, 12.301, 0.045], [2.423, 5.914, 14.2], [5.416, 1.727, 11.171], [4.925, 11.705, 5.694], [3.461, 4.448, 3.381], [8.931, 4.932, 9.448], [3.951, 12.908, 9.895], [6.332, 0.177, 6.856], [12.576, 5.037, 11.873], [10.526, 7.224, 2.579], [8.92, 9.512, 3.05], [9.099, 12.156, 6.181], [5.909, 7.381, 10.949], [12.534, 11.151, 4.227], [3.774, 1.246, 6.852], [10.443, 1.167, 8.178], [5.022, 8.041, 3.73], [11.68, 11.523, 9.573], [0.835, 12.22, 7.412], [5.454, 12.777, 13.414], [9.694, 7.779, 10.484], [14.274, 2.375, 9.977], [1.642, 10.373, 3.32], [2.257, 7.625, 3.75], [13.679, 7.539, 9.327], [12.589, 0.792, 4.678], [13.377, 8.808, 6.886], [7.936, 12.703, 10.064], [8.917, 1.532, 4.32], [11.372, 3.691, 1.758], [7.112, 8.271, 7.092], [1.39, 13.468, 3.764], [3.015, 8.89, 8.296], [7.957, 1.411, 0.198], [11.067, 4.623, 6.043], [3.372, 11.071, 1.229]]}}, "structure_relaxed_by_dft": {"cubic_cell_side_angstrom": 14.323, "positions_angstrom": {"Ge": [[3.29, 7.285, 10.604], [9.381, 10.157, 8.376], [12.1, 3.35, 13.247], [13.393, 4.781, 4.39], [2.662, 13.189, 6.291], [9.997, 0.425, 2.708], [5.168, 10.046, 7.96], [12.743, 9.484, 10.759]], "Si": [[10.33, 10.125, 4.953], [5.695, 2.084, 1.404], [13.276, 0.248, 12.801], [1.832, 11.036, 9.37], [5.478, 4.351, 2.077], [10.866, 6.77, 12.246], [10.739, 1.943, 5.754], [5.551, 11.27, 10.0], [7.645, 13.435, 0.395]], "Te": [[0.773, 4.849, 6.417], [2.744, 1.882, 3.159], [13.487, 7.109, 3.142], [11.906, 8.838, 13.209], [0.536, 2.175, 7.179], [5.131, 6.262, 6.649], [7.723, 12.847, 2.832], [8.284, 2.174, 8.743], [3.671, 1.859, 14.178], [2.606, 4.978, 9.554], [4.714, 9.003, 0.893], [5.14, 3.92, 10.245], [10.671, 8.183, 6.636], [13.953, 3.041, 2.508], [1.998, 7.82, 12.817], [8.473, 3.857, 11.553], [5.32, 0.445, 3.296], [9.132, 5.613, 13.685], [7.502, 5.34, 3.199], [5.953, 9.874, 12.04], [14.249, 13.994, 10.544], [10.927, 1.094, 12.537], [7.052, 4.249, 5.678], [9.416, 12.046, 13.583], [0.618, 10.727, 11.529], [11.267, 11.992, 1.35], [5.457, 5.635, 14.207], [0.258, 2.41, 13.316], [13.749, 12.85, 0.236], [2.77, 5.286, 13.593], [4.726, 1.6, 11.58], [5.015, 11.986, 6.146], [3.432, 4.592, 3.521], [8.895, 5.45, 9.197], [3.512, 12.744, 10.115], [6.693, 0.088, 7.623], [12.482, 5.099, 11.308], [10.906, 7.031, 2.219], [9.342, 9.439, 2.726], [8.882, 11.743, 6.167], [5.877, 7.368, 10.745], [12.651, 10.816, 4.505], [3.234, 1.259, 7.243], [10.867, 1.348, 8.233], [5.77, 9.009, 3.422], [11.542, 11.376, 9.474], [0.596, 11.979, 7.37], [5.57, 12.795, 13.449], [9.383, 7.819, 10.498], [0.491, 2.447, 10.292], [1.743, 10.483, 3.168], [3.261, 8.627, 4.579], [13.582, 7.442, 9.317], [11.951, 0.122, 4.592], [13.349, 8.924, 6.802], [7.508, 12.788, 9.772], [8.428, 1.652, 4.838], [11.466, 3.765, 1.463], [6.817, 8.431, 6.714], [1.613, 13.27, 3.88], [2.77, 8.827, 8.391], [7.903, 1.69, 0.252], [10.999, 4.445, 5.317], [3.8, 11.62, 1.059]]}}, "run_times": ["a learned potential's quench at 0.5 K/ps in LAMMPS, 4 melts to a run, 4 runs (400 atoms): 3,749 to 4,236 s each on 4 vCPUs (Intel Xeon).", "a learned potential's quench of 6 small cells in LAMMPS (81 atoms): 145 s on 4 vCPUs (Intel Xeon).", "r²SCAN-D3 relaxation, 6 runs (81 atoms): 271 to 903 s each on 16 vCPUs (AMD EPYC, Intel Xeon).", "r²SCAN-D3 single point, 6 runs (81 atoms): 9 to 35 s each on 16 vCPUs (AMD EPYC, Intel Xeon).", "HSE06 single point, 6 runs (81 atoms): 27 to 106 s each on 16 vCPUs (AMD EPYC, Intel Xeon)."]}